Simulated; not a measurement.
{"property": "local vibrational modes of a defect", "host": "wurtzite GaN", "formula": "GaN", "defect": "Be on a site of Ga paired with an interstitial H", "symbol": "Be_Ga–H_i", "charge": "0", "space_group_of_the_host": "P6_3mc", "series": ["Local modes of an interstitial H paired with another defect, in wurtzite GaN", "Local modes of Be_Ga–H_i in wurtzite GaN, by charge", "Local modes of Be_Ga–H_i(0) across hosts"], "method": "Every value is calculated by DFT, and not measured, in the plane-wave PAW program VASP 6.6.1, and is in the meta-GGA r²SCAN unless it's under another method's name. The cell has 72 sites, on the lattice of r²SCAN in our DFT code, with one mean-value k-point, a cutoff of 500 eV and the PAW files Be, Ga_d_GW, H_GW and N_GW_new. Each run began with a rough one in PBEsol. The form and spin that it starts from were the lowest at this charge in HSE06, in a search of many sites, shapes and spins in our DFT code, on an earlier build, in which this charge is stable for some Fermi levels. That leaves out states whose carrier spreads into the host's bands. Such a search misses a lower form in about 4% of cases. r²SCAN relaxed that start, and moved each light atom (H#1 and Be#2) by ±0.02 Å along three axes. The other force constants began as the perfect supercell's in r²SCAN, with guessed springs for new bonds. Those that a local mode needs were then calculated, by further moves along it, until at least 95% of it lay along calculated moves. That analysis is by our own code. To compare methods, the screened hybrid HSE06 and the GGAs PBEsol and RPBE were each set to relax the defect in that cell, and to move it there along the highest of those modes, up to three (only the highest of a degenerate set), allowing for a small change in their shape. All keep that one lattice. Each method's own would change its values. A stretch's anharmonic levels solve Schrödinger's equation on r²SCAN's curve along that mode alone. That leaves out its coupling to bends, rotation and the neighbours' own motion, which matters most for H between two atoms or in a strong hydrogen bond. There is no dispersion term, spin–orbit coupling, temperature or zero-point expansion of the lattice.", "lab_check": "For modes of H, r²SCAN passed a check against 43 measured lines, mostly stretches, in Si, Ge, III–V and II–VI compounds and oxides. Taking the anharmonic fundamental where one is given, it was 3.3% off on average and 12% at worst, and its changes between defects in one host were 15% off, with the right sign in all 61 that were over 3%. Ten of those stretches have only a harmonic value, which was 5% too high on average. With the same anharmonic shifts, HSE06 was about 4% off (mostly too high), PBEsol 6% (mostly too low) and RPBE 3%. For modes of heavier atoms, r²SCAN passed a check against 45 measured lines in semiconductors, with none in an oxide. It found no mode for one. Its harmonic values of the rest were 2.0% off on average and 9% at worst, and its changes between defects in one host were 8% off, with the right sign in 269 of the 270 that were over 3%. HSE06 was about 2% off, and PBEsol and RPBE 3 to 4% too low. Over both H and heavier atoms, 45 isotope shifts were 4.6% off. Most of the measured lines were read in abstracts, reviews and tables, and no mode in a gap of the host's bands was among them.", "known_error": "In 95 defects in oxides, nitrides and other crystals with wide gaps, a cell of about twice this size changed local modes by 0.5% on average and 2.6% at most, but for one that relaxed otherwise. A 2×2×2 k-mesh changed those of about 120 defects by 0.2% on average and 3% at most. Harder PAW files at 950 eV changed 115 defects' modes by 0.5% on average and 7% at most. Moving every atom changed three defects' by at most 0.2%. A mode near a band's edge can count as local in one cell and not in another, and one can be missed if it's weakly localised, above all in a gap, or if it lies mostly on a displaced neighbour. Under 1,000 cm⁻¹ HSE06's values, which come from its forces, are now and then rough. ", "definitions": "A local mode here lies outside the perfect crystal's phonon bands (over 1% above their top, or in a gap and 2.5% clear of them), and has at least 30% of its kinetic energy on the light atoms and their neighbours. The defect's other atoms may have modes of their own, which are given apart, and only where they were calculated and lie over 2% above the bands. The point group is that of the atoms within about 3 Å of the defect, to 0.05 Å. Modes that it makes degenerate are given as one, at their mean, since the cell's shape and its k-points can split them, and can lower the point group too. Wavenumbers are harmonic unless they're called anharmonic, and are for each element's commonest isotope. Whether a mode shows in infrared absorption or Raman scattering isn't calculated. A light atom's force constants and own wavenumbers are with every other atom held, along its three principal axes, and aren't lines of a spectrum. Its quartiles are those of the wavenumbers among which its kinetic energy along that axis is shared once all atoms move. Inside the host's bands these are rough, since they rest mostly on the perfect crystal's force constants, and are no sharp lines. A small v is a vacancy.", "structure_in_r²SCAN": {"shape": "One H lies between the sites, with 1 N at 1.01 Å. One Be lies 0.64 Å from a 4-fold site of Ga, with 3 N at 1.70 to 1.71 Å and 1 H at 1.81 Å. Those two atoms are 1.81 Å apart.", "point_group": "C3v", "atoms_Å": {"H#1": "0.000 0.000 0.000", "Be#2": "0.001 -0.009 -1.807", "N#3": "0.001 -0.004 1.011", "N#4": "-1.472 -0.860 -1.823", "N#5": "1.477 -0.859 -1.823", "N#6": "0.002 1.697 -1.823"}, "largest_force_left_eV/Å": 0.002}, "electrons_in_r²SCAN": {"net_spin_μB": 0, "least_gap_within_one_spin_at_the_k_point_eV": 3.62, "energies_of_other_net_spins_above_it_unrelaxed_eV": {"2 μB": 3.57}}, "top_of_the_host's_phonon_bands_in_r²SCAN": "742 cm⁻¹, from the force constants of a perfect cell of 156 sites. Those lack the long-range field of the longest longitudinal optical waves, which may lie higher, or in a gap. Without that field a gap among the optical bands can also close, and a mode in it then isn't listed.", "local_modes": [{"r²SCAN_wavenumber_cm⁻¹": 3553, "degeneracy": 1, "lies": "379% above the host's phonon bands", "motion": "It mainly stretches N#3–H#1.", "shares_of_its_kinetic_energy": {"H#1": 0.94, "N#3": 0.06}, "moves_for_a_longest_of_1": {"H#1": "0.00 0.00 -1.00", "N#3": "0.00 0.00 0.07"}, "changes_of_bonds_with_those_moves": {"H#1–N#3": 1.07, "H#1–Be#2": -1.0}, "direction_of_H#1's_move": "0° from the c axis", "isotopes_in_r²SCAN": [{"change": "D in place of H at H#1", "wavenumber_cm⁻¹": 2587, "shift_cm⁻¹": -966.1, "ratio_of_H's_to_D's": 1.373}, {"change": "¹⁵N in place of ¹⁴N at N#3", "wavenumber_cm⁻¹": 3546, "shift_cm⁻¹": -6.9}], "anharmonic_in_r²SCAN": {"fundamental_cm⁻¹": 3426, "change_from_the_harmonic_%": -3.6, "first_overtone_cm⁻¹": 6732, "fundamental_with_D_cm⁻¹": 2520, "ratio_of_H's_to_D's": 1.36, "change_in_N#3–H#1_in_Å_and_energy_in_eV": ["-0.256 2.634", "-0.128 0.473", "0.000 0.000", "0.128 0.276", "0.256 0.879", "0.384 1.616"]}, "by_method_cm⁻¹": {"r²SCAN": 3553, "HSE06": 3600, "PBEsol": 3408, "RPBE": 3488}, "methods'_range_as_%_of_their_mean": 5.5}, {"r²SCAN_wavenumber_cm⁻¹": 825, "degeneracy": 2, "split_in_this_cell_into_cm⁻¹": [827, 824], "lies": "11% above the host's phonon bands", "motion": "It's shared by H#1 and Be#2.", "shares_of_its_kinetic_energy": {"H#1": 0.33, "Be#2": 0.3, "N#3": 0.11, "N#4": 0.05, "N#5": 0.05, "N#6": 0.04}, "isotopes_in_r²SCAN": [{"change": "D in place of H at H#1", "wavenumber_cm⁻¹": 791, "shift_cm⁻¹": -34.0, "ratio_of_H's_to_D's": 1.043}], "by_method_cm⁻¹": {"r²SCAN": 827, "HSE06": 839, "PBEsol": 812, "RPBE": 836}, "methods'_range_as_%_of_their_mean": 3.2}, {"r²SCAN_wavenumber_cm⁻¹": 522, "degeneracy": 1, "lies": "in the gap between the host's phonon bands, from 342 to 538 cm⁻¹", "shares_of_its_kinetic_energy": {"N#3": 0.41, "Be#2": 0.26, "N#4": 0.03, "N#6": 0.03, "N#5": 0.03, "H#1": 0.02}, "moves_for_a_longest_of_1": {"H#1": "0.01 -0.08 0.89", "Be#2": "0.00 -0.02 -0.99", "N#3": "0.00 -0.01 1.00", "N#4": "-0.07 -0.05 -0.26", "N#5": "0.07 -0.05 -0.25", "N#6": "0.00 0.06 -0.27"}, "changes_of_bonds_with_those_moves": {"H#1–N#3": 0.11, "H#1–Be#2": 1.88}, "direction_of_Be#2's_move": "1° from the c axis", "isotopes_in_r²SCAN": [{"change": "D in place of H at H#1", "wavenumber_cm⁻¹": 517, "shift_cm⁻¹": -5.5, "ratio_of_H's_to_D's": 1.011}, {"change": "¹⁵N in place of ¹⁴N at N#3", "wavenumber_cm⁻¹": 515, "shift_cm⁻¹": -6.8}], "by_method_cm⁻¹": {"r²SCAN": 522, "HSE06": 517, "PBEsol": 509, "RPBE": 518}, "methods'_range_as_%_of_their_mean": 2.5}, {"r²SCAN_wavenumber_cm⁻¹": 456, "degeneracy": 1, "lies": "in the gap between the host's phonon bands, from 342 to 538 cm⁻¹", "shares_of_its_kinetic_energy": {"Be#2": 0.32, "N#3": 0.3, "N#5": 0.04, "N#4": 0.04, "N#6": 0.04, "H#1": 0.02}, "moves_for_a_longest_of_1": {"H#1": "-0.02 0.02 -0.77", "Be#2": "0.01 -0.02 -1.00", "N#3": "0.00 0.00 -0.79", "N#4": "-0.08 -0.05 -0.28", "N#5": "0.09 -0.05 -0.28", "N#6": "0.00 0.08 -0.27"}, "changes_of_bonds_with_those_moves": {"H#1–Be#2": 0.23}, "direction_of_Be#2's_move": "1° from the c axis", "isotopes_in_r²SCAN": [{"change": "D in place of H at H#1", "wavenumber_cm⁻¹": 451, "shift_cm⁻¹": -5.1, "ratio_of_H's_to_D's": 1.011}, {"change": "¹⁵N in place of ¹⁴N at N#3", "wavenumber_cm⁻¹": 451, "shift_cm⁻¹": -5.3}]}, {"r²SCAN_wavenumber_cm⁻¹": 433, "degeneracy": 2, "split_in_this_cell_into_cm⁻¹": [434, 433], "lies": "in the gap between the host's phonon bands, from 342 to 538 cm⁻¹", "shares_of_its_kinetic_energy": {"Be#2": 0.25, "N#4": 0.15, "N#6": 0.15, "N#5": 0.15, "H#1": 0.05}, "isotopes_in_r²SCAN": [{"change": "D in place of H at H#1", "wavenumber_cm⁻¹": 415, "shift_cm⁻¹": -18.4, "ratio_of_H's_to_D's": 1.044}]}], "light_atoms_in_r²SCAN": [{"atom": "H#1", "neighbours_Å": {"N#3": 1.011}, "nearest_N_O_or_F_that_it_faces": "N#6, at 2.49 Å from it and 3.31 Å from N#3, with an angle of 137° at the H", "principal_axes": [{"axis": "0.00 0.00 1.00", "force_constant_eV/Å²": 44.1, "own_wavenumber_cm⁻¹": 3450, "quartiles_cm⁻¹": [3550, 3550, 3550]}, {"axis": "-0.24 0.97 0.00", "force_constant_eV/Å²": 1.82, "own_wavenumber_cm⁻¹": 701, "quartiles_cm⁻¹": [600, 740, 820]}, {"axis": "0.97 0.24 0.00", "force_constant_eV/Å²": 1.81, "own_wavenumber_cm⁻¹": 700, "quartiles_cm⁻¹": [590, 740, 830]}], "harmonic_zero_point_energy_saved_by_D_meV": 85}, {"atom": "Be#2", "neighbours_Å": {"N#4": 1.701, "N#5": 1.703, "N#6": 1.707, "H#1": 1.807}, "principal_axes": [{"axis": "-0.99 -0.16 0.00", "force_constant_eV/Å²": 14.4, "own_wavenumber_cm⁻¹": 660, "quartiles_cm⁻¹": [430, 690, 830]}, {"axis": "-0.16 0.99 0.01", "force_constant_eV/Å²": 14.1, "own_wavenumber_cm⁻¹": 653, "quartiles_cm⁻¹": [430, 680, 820]}, {"axis": "0.00 -0.01 1.00", "force_constant_eV/Å²": 9.08, "own_wavenumber_cm⁻¹": 523, "quartiles_cm⁻¹": [460, 520, 590]}]}], "bonds_by_method_Å": {"H#1–N#3": {"r²SCAN": 1.011, "HSE06": 1.01, "PBEsol": 1.026, "RPBE": 1.016}, "H#1···N#6": {"r²SCAN": 2.491, "HSE06": 2.5, "PBEsol": 2.479, "RPBE": 2.457}, "mean from Be#2 to N#4, N#5 and N#6": {"r²SCAN": 1.704, "HSE06": 1.708, "PBEsol": 1.708, "RPBE": 1.694}}, "host_crystal": {"primitive_cell_Å": ["3.1839 0.0000 0.0000", "-1.5920 2.7574 0.0000", "0.0000 0.0000 5.1846"], "supercell_matrices": {"72 sites": [[-2, 1, 1], [2, -1, 1], [3, 3, 1]]}}, "run_times": ["r²SCAN relaxation, force constants and local modes, in VASP, in the small cell (73 atoms): 7,584 s on 16 vCPUs (AMD EPYC).", "HSE06 relaxation and displacements, in VASP, in the small cell (73 atoms): 3,119 s on 32 vCPUs (AMD EPYC).", "PBEsol relaxation and displacements, in VASP, in the small cell (73 atoms): 561 s on 16 vCPUs (AMD EPYC).", "RPBE relaxation and displacements, in VASP, in the small cell (73 atoms): 372 s on 16 vCPUs (AMD EPYC).", "r²SCAN single point at another spin, in VASP, in the small cell (73 atoms): 240 s on 16 vCPUs (AMD EPYC)."]}